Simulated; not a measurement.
{"formula": "YAgP2Se6", "space_group": "P-31c", "property": "band gap", "method": {"name": "HSE06, without phonons or spin–orbit coupling, but for the values that name the coupling", "program": "dft", "known_error": "In our tests on 80 compounds of Cu or Ag, HSE06 missed the measured gap by 0.35 eV on average, and was usually too narrow."}, "notes": ["HSE06's band edges were sought on its k-mesh, at points where the ground state's bands lie at or near their edges, and where its own levels pointed to a narrower gap. So a place that symmetry doesn't fix is usually taken from those bands, and is only rough.", "Coordinates of k are in the reciprocal axes of the conventional cell."], "structure": {"cell": {"a": 6.601, "c": 13.504}, "sites": [["Ag", "2c", "1/3", "2/3", 0.25], ["Y", "2a", 0, 0, 0.25], ["P", "4f", "1/3", "2/3", 0.6663], ["Se", "12i", 0.0195, 0.3477, 0.6173]], "relaxed_in": "r²SCAN+rVV10", "starting_structure": "a guess, made by putting other elements into another crystal's structure, and relaxing or resizing it with learned potentials"}, "values": {"band_gap_eV": 2.41, "gap_type": "indirect", "valence_top_at": "near k = (0.2, 0.2, 0.18)", "conduction_bottom_at": "near k = (0.64, −0.31, 0.12)", "least_direct_gap_eV": 2.54, "least_direct_gap_at": "near k = (0.62, −0.29, 0.33)", "band_gap_with_spin_orbit_eV": 2.38}, "ground_state": {"method": "r²SCAN+rVV10", "program": "dft", "energy_above_hull_meV_per_atom": 0, "band_gap_eV": 1.83, "magnetic_order": "none"}, "notes_on_the_results": {"notes": ["At their nearest, the two edges' k-points lie 0.27 Å⁻¹ apart.", "The gap with spin–orbit coupling is HSE06's, less the 0.03 eV that the coupling takes from the gap in r²SCAN on this structure."]}, "run_times": {"this_property": ["HSE06 single point with band energies (20 atoms, 32 k-points, bands at 4 k-points): 66 s on 16 vCPUs (AMD EPYC).", "r²SCAN single point, 2 runs (20 atoms): 17 s (32 k-points) and 29 s (108 k-points) on 4 vCPUs (AMD EPYC).", "r²SCAN single point with band energies, 3 runs (20 atoms, 32 k-points): from 14 s (bands at 40 k-points) to 18 s (bands at 36 k-points) on 16 vCPUs (AMD EPYC), summing to 49 s.", "r²SCAN single point with band energies (20 atoms, 32 k-points, bands at 12 k-points): 24 s on 4 vCPUs (AMD EPYC).", "r²SCAN+SOC single point with band energies (20 atoms, 32 k-points, with a search for the band edges over many further k-points): 31 s on 16 vCPUs (AMD EPYC).", "Together these used 44 vCPU-minutes.", "Of these, the runs added for a study of the band edges with spin–orbit coupling (methods run: r²SCAN, r²SCAN+SOC) used 26 vCPU-minutes.", "A calculation may also rest on runs that weren't added for it."]}}